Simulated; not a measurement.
{"material": "C2/m Nb₂Se(001) on Pnma Zr₃N₄(101)", "family": "metals on semiconductors and insulators", "design": {"substrate": "Zr3N4", "film": "Nb2Se", "fit": 1}, "method": "One abrupt interface between two stoichiometric slabs in vacuum, at 0 K, with the film strained to the substrate. Indices are on the axes of each space group's standard setting. Each crystal was relaxed beforehand in r²SCAN+rVV10 in VASP. The learned potential PET-MAD ranked its faces and endings, and with D3 chose the arrangement, and but for magnetic metals and some other magnets set the film's thinning and inner displacements and each slab's far face, which DFT holds as they are. r²SCAN+rVV10 in our DFT code (PAW, 480 eV, dipole correction) relaxed up to 6 Å on each side of the interface, and the same atoms of each slab alone, for up to three pairs of endings. The values are those of the pair with the highest work of separation less the cost of its two cuts, which is the potential's less what the bare slabs gain in DFT. Band edges are those of the unstrained bulk crystals in HSE06, plus any spin–orbit shift from r²SCAN in VASP, lined up by the atoms' potentials in each slab's middle, and followed to the interface along any field there.", "check_against_measurements": {"summary": "The barriers were compared with published measurements on 249 pairs, whatever face was measured and with a pair's two barriers related by its measured gap, and were 0.45 eV off for electrons and 0.53 for holes (root mean square), with the largest misses on wide gaps. Their differences between two substrates under one metal beat predicting none, though for electrons only narrowly without the gaps of over 5 eV, but those between two metals on one substrate didn't: they were 0.44 eV off against 0.38, though 70% of those measured at 0.2 eV or more had the right sign. The works were compared with those of 62 pairs, mostly from liquid drops on ceramics or glass and then raised by 28% (the median by which the solid metals' calculated surface energies exceed their liquids' measured surface tensions), and were 0.76 J/m² too high on average, most of all on nitrides, SiC and diamond, and their differences were worse than predicting none (1.04 against 0.54 J/m²). The dipole is unchecked. Where two metals' barriers were calculated to differ by 0.65 eV or more, the measured difference was typically a third of that, so a ranking of metals is the calculation's, and may not hold in real contacts. The 25 electron barriers that were calculated at 0.6 eV or less, with 1.5 eV or more for holes, were 0.5 eV too low on average. About a fifth of the library was added after this comparison: most of its magnets, ordered alloys and semimetals, every crystal of over 24 atoms, and those with Pr, Nd or a noble gas. Eleven electron barriers with those metals, seven of them Cr's, were then 0.77 eV off, or 0.43 without Cr on BN, which was 2.2 eV too low. Three more were stopped unfinished.", "properties": {"electron barrier": {"bar": "missed, with an error in a change of substrate of 0.63 eV, against a bar of 0.40 and 1.31 for predicting no change", "least_change_taken_as_resolved": "0.65 eV"}, "hole barrier": {"bar": "missed, with an error in a change of substrate of 0.80 eV, against a bar of 0.40 and 1.71 for predicting no change", "least_change_taken_as_resolved": "0.8 eV"}}, "failed": {"a barrier's change between two metals on one substrate": "an error of 0.44 eV, against a bar of 0.40 and 0.38 for predicting no change", "work of separation": "an error in a change of 1.04 J/m², against a bar of 0.45 and 0.54 for predicting no change"}}, "known_limit": "Against measurements of liquid metals on crystals with a gap, this method's works of separation did worse than predicting no change. They are those of ideal, clean faces, and can be many times the measured ones, above all on diamond, SiC and nitrides.", "warnings": ["Only those faces of Zr₃N₄ that have small cells were tried, so it may have one of lower energy.", "Nothing tests how far the two crystals would react in time, or whether this interface could be grown. Other faces, endings or oxygen contents can give very different values."], "caution": "Some of these results are doubtful; see the notes after them.", "substrate": {"formula": "Zr3N4", "space_group": "Pnma", "lattice_lengths_A": [9.764, 3.279, 10.813], "face": "(101)", "cells_in_the_ending": 1, "outer_planes_before_relaxing": "N, Zr₂ at 0.9 Å, N₂ at 1.4 Å, ZrN₂ at 1.9 Å", "on_the_relaxed_bare_face": "each element's outermost atom lies at a depth of 0.0 Å for N and 0.8 Å for Zr", "hse06_gap_eV": 1.95, "r2scan_rvv10_gap_without_spin_orbit_coupling_eV": 1.4, "spin_orbit_coupling_included": true, "bare_ionisation_energy_eV": 5.1, "bare_electron_affinity_eV": 3.14}, "film": {"formula": "Nb2Se", "space_group": "C2/m", "lattice_lengths_A": [13.995, 3.426, 9.312], "face": "(001)", "cells_in_the_ending": 1, "outer_planes_before_relaxing": "NbSe, Se at 0.6 Å, Nb₂ at 2.3 Å, Nb at 2.6 Å", "on_the_relaxed_bare_face": "each element's outermost atom lies at a depth of 0.0 Å for Se and 0.3 Å for Nb", "note": "The lattice lengths are the unstrained crystal's, and the bare levels the strained film's.", "bare_work_function_eV": 3.74}, "fit": "2 cells of Nb₂Se(001) on 1 of Zr₃N₄(101), with [010] along [010], in 47.8 Å² and 160 atoms; the film is strained by +4.1% and −4.3% in the plane and +0.1% along its normal", "values": {"electron_barrier_eV": 0.27, "hole_barrier_eV": 1.68, "work_of_separation_J_per_m2": 1.4, "shortest_distance_across_A": 2.01, "interface_dipole_eV": 0.32}, "standard_errors": {}, "definitions": {"electron_barrier_eV": "The substrate's conduction edge less the Fermi level.", "hole_barrier_eV": "The Fermi level less the substrate's valence edge.", "work_of_separation_J_per_m2": "The energy to part the interface into two relaxed slabs, with the film still strained.", "shortest_distance_across_A": "The shortest distance between an atom of the substrate and one of the film.", "interface_dipole_eV": "How far joining raises the film's levels against the substrate's, from where a common vacuum level puts them."}, "search": ["the learned potential PET-MAD, with D3's dispersion, relaxed 32 placings, and has a work of separation of 1.66 J/m² for this one", "Zr₃N₄ ends, before relaxing and in one cell of its face, in N, Zr₂ at 0.9 Å, N₂ at 1.4 Å, ZrN₂ at 1.9 Å", "Nb₂Se ends, before relaxing and in one cell of its face, in NbSe, Se at 0.6 Å, Nb₂ at 2.3 Å, Nb at 2.6 Å"], "other_endings": [], "bonding": "shortest distance across 2.01 Å (Nb–N, the film's atom first); contacts within 1.17 times their covalent radii and 0.7 Å of both atoms' shortest: Nb–N 4.2 per nm² at 2.01–2.13 Å, Se–Zr 6.3 per nm² at 2.75–2.99 Å", "structure": {"cell_A": [[3.279, 0.0, 0.0], [0.0, 14.57, 0.0], [0.0, 0.0, 60.48]], "symbols": "N Zr Zr N N Zr N N Zr N Zr N N Zr Zr N N Zr N Zr N N Zr N N Zr Zr N N Zr Zr N N Zr N N Zr N Zr N N Zr Zr N N Zr N Zr N N Zr N N Zr Zr N N Zr Zr N N Zr N N Zr N Zr N N Zr Zr N N Zr N Zr N N Zr N N Zr Zr N N Zr Zr N N Zr N N Zr N Zr N N Zr Zr N N Zr N Zr N N Zr N N Zr Zr N Nb Se Se Nb Nb Nb Nb Nb Nb Se Se Nb Nb Se Se Nb Nb Nb Nb Nb Nb Se Se Nb Nb Se Se Nb Nb Nb Nb Nb Nb Se Se Nb Nb Se Se Nb Nb Nb Nb Nb Nb Se Se Nb", "substrate_atoms": 112, "positions_from_the_learned_potential_A": [[2.46, 7.88, 6.79], [2.46, 5.96, 7.56], [0.82, 8.95, 7.6], [2.46, 10.61, 7.98], [2.46, 3.89, 8.19], [0.82, 12.12, 8.46], [2.46, 13.55, 8.48], [0.82, 6.22, 8.71], [2.46, 0.86, 9.28], [0.82, 8.76, 9.65], [0.82, 4.02, 9.51], [0.82, 1.89, 9.96], [0.82, 11.64, 10.45], [2.46, 9.77, 10.49], [0.82, 6.84, 10.81], [2.46, 5.14, 10.81], [2.46, 0.16, 11.21], [2.46, 12.65, 11.57], [2.46, 7.93, 11.6], [0.82, 1.16, 12.09], [2.46, 10.57, 12.57], [0.82, 3.22, 12.65], [2.46, 4.52, 12.85], [0.82, 13.14, 13.08], [0.82, 6.15, 13.34], [2.46, 7.76, 13.64], [0.82, 10.9, 13.85], [2.46, 1.22, 13.9], [0.82, 8.9, 14.6], [2.46, 13.8, 14.65], [0.82, 2.36, 14.86], [2.46, 3.98, 15.16], [2.46, 11.56, 15.42], [0.82, 5.61, 15.65], [2.46, 6.91, 15.85], [0.82, 14.13, 15.92], [2.46, 9.03, 16.42], [0.82, 2.24, 16.92], [0.82, 12.02, 17.0], [0.82, 9.97, 17.33], [0.82, 5.06, 17.71], [2.46, 3.24, 17.77], [0.82, 0.34, 17.97], [2.46, 13.09, 18.03], [2.46, 8.18, 18.42], [2.46, 6.13, 18.75], [2.46, 1.34, 18.82], [0.82, 9.12, 19.33], [2.46, 4.02, 19.82], [0.82, 11.24, 19.9], [2.46, 12.54, 20.09], [0.82, 6.6, 20.32], [0.82, 14.17, 20.59], [2.46, 1.22, 20.89], [0.82, 4.35, 21.09], [2.46, 9.25, 21.14], [0.82, 2.36, 21.85], [2.46, 7.25, 21.9], [0.82, 10.39, 22.1], [2.46, 12.0, 22.4], [2.46, 5.01, 22.67], [0.82, 13.63, 22.9], [2.46, 0.36, 23.1], [0.82, 7.58, 23.17], [2.46, 2.48, 23.66], [0.82, 10.27, 24.17], [0.82, 5.47, 24.24], [0.82, 3.43, 24.58], [0.82, 13.09, 24.96], [2.46, 11.27, 25.02], [0.82, 8.36, 25.22], [2.46, 6.54, 25.28], [2.46, 1.63, 25.66], [2.46, 14.16, 25.99], [2.46, 9.37, 26.07], [0.82, 2.58, 26.57], [2.46, 12.05, 27.07], [0.82, 4.7, 27.14], [2.46, 6.0, 27.34], [0.82, 0.05, 27.57], [0.82, 7.63, 27.84], [2.46, 9.24, 28.14], [0.82, 12.38, 28.34], [2.46, 2.7, 28.39], [0.82, 10.38, 29.09], [2.46, 0.71, 29.14], [0.82, 3.84, 29.35], [2.46, 5.46, 29.65], [2.46, 13.04, 29.91], [0.82, 7.09, 30.14], [2.46, 8.41, 30.51], [0.82, 0.96, 30.46], [2.46, 10.54, 31.0], [0.82, 3.64, 31.39], [0.82, 13.46, 31.38], [0.83, 11.5, 32.0], [0.83, 6.39, 32.09], [2.46, 4.72, 32.19], [0.83, 1.76, 32.47], [2.45, 14.38, 32.63], [2.47, 9.74, 32.98], [2.47, 7.67, 33.06], [2.47, 2.78, 33.29], [0.83, 10.44, 34.02], [2.47, 5.67, 34.2], [2.47, 11.87, 35.07], [2.45, 14.07, 34.63], [0.83, 8.08, 34.46], [0.81, 0.82, 34.93], [2.48, 2.69, 35.31], [0.83, 6.13, 35.3], [0.83, 3.86, 35.81], [2.48, 3.5, 53.46], [0.84, 5.55, 53.69], [0.84, 1.4, 53.39], [2.48, 6.44, 51.7], [0.84, 3.93, 51.39], [2.48, 1.54, 51.28], [0.84, 6.36, 49.35], [2.47, 4.06, 49.17], [0.83, 1.48, 48.92], [2.48, 6.39, 47.32], [2.48, 2.29, 46.95], [0.84, 4.34, 46.78], [2.48, 3.17, 44.49], [0.84, 5.23, 44.31], [0.84, 1.13, 43.95], [2.47, 6.04, 42.35], [0.84, 3.46, 42.11], [2.48, 1.1, 41.96], [0.83, 6.03, 39.95], [2.47, 3.59, 40.04], [0.84, 0.99, 39.71], [2.47, 6.16, 37.81], [2.47, 1.83, 37.87], [0.84, 3.96, 37.9], [0.84, 10.79, 53.46], [2.48, 12.84, 53.69], [2.48, 8.69, 53.39], [0.84, 13.73, 51.7], [2.48, 11.22, 51.39], [0.84, 8.83, 51.28], [2.48, 13.65, 49.35], [0.83, 11.35, 49.17], [2.47, 8.77, 48.92], [0.84, 13.67, 47.32], [0.84, 9.57, 46.95], [2.48, 11.62, 46.78], [0.84, 10.46, 44.49], [2.48, 12.51, 44.31], [2.48, 8.41, 43.95], [0.83, 13.32, 42.35], [2.48, 10.74, 42.11], [0.84, 8.47, 41.88], [2.47, 13.14, 39.96], [0.83, 10.91, 39.74], [2.47, 8.49, 39.49], [0.83, 13.28, 37.9], [0.83, 9.37, 37.4], [2.47, 11.39, 37.02]], "relaxed_positions_A": [[2.46, 7.88, 6.79], [2.46, 5.96, 7.56], [0.82, 8.95, 7.6], [2.46, 10.61, 7.98], [2.46, 3.89, 8.19], [0.82, 12.12, 8.46], [2.46, 13.55, 8.48], [0.82, 6.22, 8.71], [2.46, 0.86, 9.28], [0.82, 8.76, 9.65], [0.82, 4.02, 9.51], [0.82, 1.89, 9.96], [0.82, 11.64, 10.45], [2.46, 9.77, 10.49], [0.82, 6.84, 10.81], [2.46, 5.14, 10.81], [2.46, 0.16, 11.21], [2.46, 12.65, 11.57], [2.46, 7.93, 11.6], [0.82, 1.16, 12.09], [2.46, 10.57, 12.57], [0.82, 3.22, 12.65], [2.46, 4.52, 12.85], [0.82, 13.14, 13.08], [0.82, 6.15, 13.34], [2.46, 7.76, 13.64], [0.82, 10.9, 13.85], [2.46, 1.22, 13.9], [0.82, 8.9, 14.6], [2.46, 13.8, 14.65], [0.82, 2.36, 14.86], [2.46, 3.98, 15.16], [2.46, 11.56, 15.42], [0.82, 5.61, 15.65], [2.46, 6.91, 15.85], [0.82, 14.13, 15.92], [2.46, 9.03, 16.42], [0.82, 2.24, 16.92], [0.82, 12.02, 17.0], [0.82, 9.97, 17.33], [0.82, 5.06, 17.71], [2.46, 3.24, 17.77], [0.82, 0.34, 17.97], [2.46, 13.09, 18.03], [2.46, 8.18, 18.42], [2.46, 6.13, 18.75], [2.46, 1.34, 18.82], [0.82, 9.12, 19.33], [2.46, 4.02, 19.82], [0.82, 11.24, 19.9], [2.46, 12.54, 20.09], [0.82, 6.6, 20.32], [0.82, 14.17, 20.59], [2.46, 1.22, 20.89], [0.82, 4.35, 21.09], [2.46, 9.25, 21.14], [0.82, 2.36, 21.85], [2.46, 7.25, 21.9], [0.82, 10.39, 22.1], [2.46, 12.0, 22.4], [2.46, 5.01, 22.67], [0.82, 13.63, 22.9], [2.46, 0.36, 23.1], [0.82, 7.58, 23.17], [2.46, 2.48, 23.66], [0.82, 10.27, 24.17], [0.82, 5.47, 24.24], [0.82, 3.43, 24.58], [0.82, 13.09, 24.96], [2.46, 11.27, 25.02], [0.82, 8.36, 25.22], [2.46, 6.54, 25.28], [2.46, 1.63, 25.66], [2.46, 14.16, 25.99], [2.46, 9.37, 26.07], [0.82, 2.58, 26.57], [2.46, 12.05, 27.07], [0.82, 4.7, 27.14], [2.46, 6.0, 27.34], [0.82, 0.05, 27.57], [0.82, 7.63, 27.84], [2.46, 9.24, 28.14], [0.82, 12.38, 28.34], [2.46, 2.7, 28.39], [0.82, 10.38, 29.09], [2.46, 0.71, 29.14], [0.82, 3.84, 29.35], [2.46, 5.46, 29.65], [2.46, 13.04, 29.91], [0.82, 7.09, 30.14], [2.46, 8.41, 30.49], [0.82, 0.98, 30.45], [2.46, 10.55, 30.99], [0.82, 3.66, 31.38], [0.82, 13.48, 31.4], [0.82, 11.51, 31.97], [0.82, 6.41, 32.08], [2.46, 4.75, 32.17], [0.82, 1.79, 32.47], [2.46, 14.41, 32.62], [2.46, 9.78, 32.98], [2.46, 7.72, 33.08], [2.46, 2.81, 33.26], [0.82, 10.48, 34.0], [2.46, 5.66, 34.21], [2.47, 11.92, 35.07], [2.46, 14.11, 34.64], [0.82, 8.1, 34.45], [0.82, 0.86, 34.9], [2.47, 2.78, 35.3], [0.82, 6.13, 35.31], [0.83, 3.9, 35.86], [2.47, 3.5, 53.49], [0.83, 5.55, 53.73], [0.83, 1.4, 53.43], [2.47, 6.44, 51.74], [0.83, 3.93, 51.43], [2.47, 1.54, 51.31], [0.83, 6.36, 49.39], [2.47, 4.06, 49.21], [0.83, 1.48, 48.96], [2.47, 6.39, 47.36], [2.47, 2.28, 46.99], [0.83, 4.33, 46.82], [2.47, 3.17, 44.53], [0.83, 5.23, 44.35], [0.83, 1.12, 43.99], [2.47, 6.03, 42.39], [0.83, 3.46, 42.14], [2.47, 1.11, 41.99], [0.83, 6.04, 39.96], [2.47, 3.59, 40.07], [0.83, 0.94, 39.73], [2.47, 6.2, 37.81], [2.47, 1.81, 37.87], [0.83, 3.92, 37.99], [0.83, 10.78, 53.49], [2.47, 12.84, 53.73], [2.47, 8.69, 53.43], [0.83, 13.73, 51.74], [2.47, 11.22, 51.43], [0.83, 8.83, 51.31], [2.47, 13.65, 49.39], [0.83, 11.35, 49.21], [2.47, 8.77, 48.96], [0.83, 13.67, 47.36], [0.83, 9.57, 46.99], [2.47, 11.62, 46.82], [0.83, 10.46, 44.53], [2.47, 12.51, 44.35], [2.47, 8.41, 43.99], [0.83, 13.32, 42.39], [2.47, 10.74, 42.14], [0.83, 8.48, 41.92], [2.47, 13.1, 40.03], [0.83, 10.89, 39.74], [2.47, 8.47, 39.54], [0.83, 13.29, 37.98], [0.83, 9.42, 37.38], [2.47, 11.42, 37.02]], "largest_force_eV_per_A": 0.036}, "notes_on_the_results": {"warnings": ["The joined cell has rearranged, moving an atom of N in Zr₃N₄ by 1.9 Å, and another search could end elsewhere."]}, "run_times": ["structure search with the learned potential PET-MAD and D3 (160 atoms): 293 s on 16 vCPUs (AMD EPYC).", "r²SCAN+rVV10 potentials and edges of a bulk crystal in our DFT code (28 atoms): 6 s on 16 vCPUs (AMD EPYC).", "HSE06 band edges of a bulk crystal in our DFT code (28 atoms): 8 s on 60 vCPUs (Intel Xeon).", "r²SCAN+rVV10 relaxation of a slab in our DFT code, 3 runs (48 to 160 atoms): 114 to 1,121 s each on 16 vCPUs (Intel Xeon).", "r²SCAN+rVV10 single point of a slab in our DFT code, 3 runs (48 to 160 atoms): 66 to 525 s each on 16 vCPUs (Intel Xeon)."]}